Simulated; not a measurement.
{"series": "Paramagnetic pairs with Zn on a site of Ga in β-Ga₂O₃, at the charge +2", "what_changes": "its partner (a small v is a vacancy)", "about": "These values are gathered from the members' own records, and the series may have further members that aren't given here. A pair of members is compared in the methods that have both. The methods disagree on it if two put it in opposite orders, each by more than any stated margin, and it's otherwise too close to tell if one is within that margin. Signs are counted likewise. A percentage is null where the mean size is within the margin. Agreement between methods doesn't show that they're right.", "quantities": [{"quantity": "the principal hyperfine coupling of ⁶⁹Ga, for the shell and along the axis where it's largest in HSE06, in MHz", "methods_and_checks": ["These are calculated by DFT in VASP, in HSE06, a dielectric-dependent PBE0, r²SCAN and PBEsol, all at HSE06's static structure, with no spin–orbit coupling. Even in the hybrids, a small isotropic part can be off by tens of per cent or more for that reason, as each record's tests on radicals show. Each cell has one k-point. For the same spin density a coupling goes as 1/S. Against measured couplings, HSE06's median error in size was 7% for nuclei other than transition-metal guests' own, which passed our check, and 39% for those, which missed it: d³ and d⁵ ions were too small, and the d⁷ and d⁸ ions of Co, Ni and Cu too large."], "members": [{"member": "Fe_Ga, S = 3", "note": "on site 1 of Ga's 2 kinds (4 O at a mean 1.84 Å in the crystal) and site 2 of Ga's 2 kinds (6 O at a mean 2.00 Å in the crystal); another state is close", "HSE06": -11.1, "DD-PBE0": -10.8, "r²SCAN": -13.1, "PBEsol": -11.0}, {"member": "Li_i, S = 1", "note": "on site 1 of Ga's 2 kinds (4 O at a mean 1.84 Å in the crystal)", "HSE06": -39.1, "DD-PBE0": -39.0, "r²SCAN": -40.1, "PBEsol": -34.5}, {"member": "N_O, S = 1", "note": "on site 1 of Ga's 2 kinds (4 O at a mean 1.84 Å in the crystal) and site 1 of O's 3 kinds (3 Ga at a mean 1.91 Å in the crystal); another state is close", "HSE06": 44.9, "DD-PBE0": 44.3, "r²SCAN": 53.3, "PBEsol": 60.6}], "agreement": {"margin": 1.0, "all methods": {"on_each_member's_sign": {"agree": 3, "disagree": 0}, "on_each_pair's_order": {"agree": 3, "disagree": 0}}, "DD-PBE0 against HSE06": {"on_each_member's_sign": {"agree": 3, "disagree": 0}, "on_each_pair's_order": {"agree": 3, "disagree": 0}, "mean_difference": -0.0667, "mean_absolute_difference_as_percent_of_the_mean_size": 1.1, "mean_absolute_difference_in_changes_between_members_as_percent_of_their_mean_size": 1.1}, "r²SCAN against HSE06": {"on_each_member's_sign": {"agree": 3, "disagree": 0}, "on_each_pair's_order": {"agree": 3, "disagree": 0}, "mean_difference": 1.8, "mean_absolute_difference_as_percent_of_the_mean_size": 12.0, "mean_absolute_difference_in_changes_between_members_as_percent_of_their_mean_size": 12.4}, "PBEsol against HSE06": {"on_each_member's_sign": {"agree": 3, "disagree": 0}, "on_each_pair's_order": {"agree": 3, "disagree": 0}, "mean_difference": 6.8, "mean_absolute_difference_as_percent_of_the_mean_size": 21.5, "mean_absolute_difference_in_changes_between_members_as_percent_of_their_mean_size": 18.6}}}, {"quantity": "the principal hyperfine coupling of ¹⁷O, for the shell and along the axis where it's largest in HSE06, in MHz", "methods_and_checks": ["These are calculated by DFT in VASP, in HSE06, a dielectric-dependent PBE0, r²SCAN and PBEsol, all at HSE06's static structure, with no spin–orbit coupling. Even in the hybrids, a small isotropic part can be off by tens of per cent or more for that reason, as each record's tests on radicals show. Each cell has one k-point. For the same spin density a coupling goes as 1/S. Against measured couplings, HSE06's median error in size was 7% for nuclei other than transition-metal guests' own, which passed our check, and 39% for those, which missed it: d³ and d⁵ ions were too small, and the d⁷ and d⁸ ions of Co, Ni and Cu too large."], "members": [{"member": "Fe_Ga, S = 3", "note": "on site 1 of Ga's 2 kinds (4 O at a mean 1.84 Å in the crystal) and site 2 of Ga's 2 kinds (6 O at a mean 2.00 Å in the crystal); another state is close", "HSE06": -49.1, "DD-PBE0": -50.0, "r²SCAN": -49.5, "PBEsol": -33.1}, {"member": "Li_i, S = 1", "note": "on site 1 of Ga's 2 kinds (4 O at a mean 1.84 Å in the crystal)", "HSE06": -156.0, "DD-PBE0": -158.0, "r²SCAN": -163.0, "PBEsol": -110.0}, {"member": "N_O, S = 1", "note": "on site 1 of Ga's 2 kinds (4 O at a mean 1.84 Å in the crystal) and site 1 of O's 3 kinds (3 Ga at a mean 1.91 Å in the crystal); another state is close", "HSE06": -51.4, "DD-PBE0": -51.8, "PBEsol": -39.1}]}]}